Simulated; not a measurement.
{"title": "Ordered monolayers of R–PO(OH)₂ (R = dodecyl) on bare tetragonal SrTiO₃(001), TiO₂-ended", "method": "Plane-wave PAW DFT in VASP 6.6.1, at 0 K with no vibrations. rev-vdW-DF2 relaxed the structures, and r²SCAN+rVV10, optB88-vdW and BEEF-vdW are single points on those. The three vdW-DFs use VASP's recommended PAW datasets at 500 eV, and r²SCAN+rVV10 harder ones at 600 eV. The single points have real-space projectors, a dipole correction and on a metal a finer mesh of k-points than the relaxations. Smearing is Gaussian, of 0.15 eV on a metal and otherwise 0.03, and energies are extrapolated to none. At each density, rigid molecules with extended chains were packed from random starts, the learned potential PET-MAD-S with D3 relaxed and varied the best of those, and DFT relaxed the lowest few. The free molecule is the lowest of up to four conformers, with its chain extended. A second search on the potential began from the lowest arrangements of the heads and their protons that it had found with ethyl tails.", "known_errors": "This kind of calculation missed our marks against measured monolayers, each of which was compared at its measured density, or else at the one with the lowest energy per molecule. For 33 layers the change of work function was off by 0.5 to 0.6 eV (69 to 87%, by the functional), mostly too negative, which is about as poor as guessing one value. Only 8 of those were measured from a clean face, and there rev-vdW-DF2 was off by 0.4 eV (56%). The tilts of 22 were off by 23° (109%), mostly too large. The thicknesses of 13 were off by 18%, and the densities of 18 by 19%, both mostly too small. The energies are unchecked. A second, harder search of 55 random layers found a packing over 0.1 eV lower for 3 of them, by up to 0.3 eV (16%). It moved their changes of work function, which depend strongly on the packing, by about 0.14 eV (12%) on average, and by up to 1.6 eV. Finer k-points moved 16 layers' energies by at most 0.02 eV (0.3% on average). The layer is a perfect crystal with at most three molecules in its cell, on a flat face. So small a cell can space the heads unevenly, which overstates a layer's crowding. A real layer has disordered chains, domains and pinholes, and may rebuild the face, as thiolates do on Cu, Ag and Au by binding adatoms. The search started from the stated form of the head, with acidic protons free to move, so another form may be lower. No barrier to forming the layer, or to its falling apart, was calculated. The energies leave out the entropy that a gas loses on binding, and any solvent, so they don't by themselves say which density forms. ", "face": {"name": "bare tetragonal SrTiO₃(001), TiO₂-ended", "made": "The slab was cut from the bulk crystal, with 5 planes, of which the lowest 2 are held. Its back is bare and relaxed. It keeps the lattice constants of r²SCAN+rVV10, and was relaxed again in each layer's own cell.", "caveat": "This slab is the plain cut of the crystal's low-temperature form, and leaves out any reconstruction of the real face."}, "molecule": {"formula": "C₁₂H₂₇O₃P", "smiles": "OP(=O)(O)CCCCCCCCCCCC", "R": "dodecyl"}, "equation": "R–PO(OH)₂ → RPO₃H* + H*", "notation": "* marks what is on the face, and a negative energy is downhill from the clean face and the gas. The H* is on one of the face's anions. A tilt is from the face's normal, and the thickness runs from the clean face's highest atom to each molecule's highest, both other than H, and is averaged over the cell's molecules. The change of work function is that of the vacuum level over the face, against that under the slab. It leaves out band bending.", "layers": [{"molecules_per_nm²": 4.95, "area_per_molecule_Å²": 20.2, "molecules_in_the_cell": 3, "k_points": "3×2", "energy_of_the_equation_per_molecule_eV": {"rev-vdW-DF2": -3.39, "r²SCAN+rVV10": -3.68, "optB88-vdW": -3.96, "BEEF-vdW": -2.63}, "energy_per_area_in_rev-vdW-DF2_eV_per_nm²": -16.8, "change_of_work_function_eV": {"rev-vdW-DF2": -0.77, "r²SCAN+rVV10": -0.65, "optB88-vdW": -0.76, "BEEF-vdW": -0.68}, "tilt_of_each_tail_degrees": [31, 29, 31], "thickness_Å": 16.5, "gauche_bonds_within_the_cell's_tails": 0, "each_molecule's_bonds_to_the_face_Å": ["O–Ti 1.95", "O–Ti 1.98", "O–Ti 2.00, O–Ti 2.01"], "packings_relaxed_with_the_potential": 480, "DFT's_other_packings_above_it_eV_per_molecule": [0.02, 0.14], "doubts": ["Some of these results are doubtful; see the notes after them."], "notes_on_the_results": {"doubts": ["A proton has passed between the cell's heads, which hold 0 and 1 and 2 acidic H, so the equation gives only their average form."]}}, {"molecules_per_nm²": 3.3, "area_per_molecule_Å²": 30.3, "molecules_in_the_cell": 1, "k_points": "3×3", "energy_of_the_equation_per_molecule_eV": {"rev-vdW-DF2": -4.04, "r²SCAN+rVV10": -4.39, "optB88-vdW": -4.61, "BEEF-vdW": -3.46}, "energy_per_area_in_rev-vdW-DF2_eV_per_nm²": -13.4, "change_of_work_function_eV": {"rev-vdW-DF2": -0.9, "r²SCAN+rVV10": -0.83, "optB88-vdW": -0.89, "BEEF-vdW": -0.84}, "tilt_of_each_tail_degrees": [55], "thickness_Å": 11.8, "gauche_bonds_within_the_cell's_tails": 0, "each_molecule's_bonds_to_the_face_Å": ["O–Ti 1.99, O–Ti 2.01"], "packings_relaxed_with_the_potential": 236, "DFT's_other_packings_above_it_eV_per_molecule": [0.07, 0.08]}, {"molecules_per_nm²": 2.2, "area_per_molecule_Å²": 45.4, "molecules_in_the_cell": 2, "k_points": "2×2", "energy_of_the_equation_per_molecule_eV": {"rev-vdW-DF2": -3.79, "r²SCAN+rVV10": -4.14, "optB88-vdW": -4.31, "BEEF-vdW": -3.34}, "energy_per_area_in_rev-vdW-DF2_eV_per_nm²": -8.4, "change_of_work_function_eV": {"rev-vdW-DF2": -0.67, "r²SCAN+rVV10": -0.62, "optB88-vdW": -0.67, "BEEF-vdW": -0.63}, "tilt_of_each_tail_degrees": [64, 71], "thickness_Å": 9.1, "gauche_bonds_within_the_cell's_tails": 0, "each_molecule's_bonds_to_the_face_Å": ["O–Ti 2.00, O–Ti 2.01", "O–Ti 2.00, O–Ti 2.00"], "packings_relaxed_with_the_potential": 464, "DFT's_other_packings_above_it_eV_per_molecule": [0.07, 0.09]}], "between_the_densities": {"molecules_per_nm²_with_the_lowest_energy_per_molecule": {"rev-vdW-DF2": 3.3, "r²SCAN+rVV10": 3.3, "optB88-vdW": 3.3, "BEEF-vdW": 3.3}, "one_density_is_within_0.05_eV_of_the_lowest_in_every_method": true, "energy_of_each_added_molecule_eV": {"from 2.20 to 3.30 per nm²": {"rev-vdW-DF2": -4.5, "r²SCAN+rVV10": -4.9, "optB88-vdW": -5.2, "BEEF-vdW": -3.7}, "from 3.30 to 4.95 per nm²": {"rev-vdW-DF2": -2.1, "r²SCAN+rVV10": -2.3, "optB88-vdW": -2.7, "BEEF-vdW": -1.0}}, "note": "An added molecule's energy is a small difference between two layers, which magnifies their errors several times."}, "structure_of_one_layer": {"molecules_per_nm²": 4.95, "cell_Å": [[5.502, 0.0, 0.0], [0.0, 11.005, 0.0], [0.0, 0.0, 48.0]], "atoms_Å": ["Ti 2.75 2.67 1.09 held", "Ti 5.50 10.92 1.09 held", "O 1.37 1.44 1.02 held", "O 4.13 4.18 1.00 held", "O 4.11 1.43 1.01 held", "O 1.38 4.19 1.01 held", "Sr 5.50 2.71 2.84 held", "Sr 2.74 10.96 2.84 held", "O 2.76 2.79 2.94 held", "O 5.49 0.02 2.94 held", "Ti 5.47 10.99 4.93", "Ti 2.73 2.71 4.95", "O 4.17 4.10 4.95", "O 1.32 1.43 4.88", "O 1.42 4.18 4.99", "O 4.08 1.33 4.82", "Sr 2.71 11.00 6.83", "Sr 5.43 2.68 6.83", "O -0.07 0.13 6.90", "O 2.88 2.59 6.86", "Ti 2.59 2.75 8.84", "Ti 5.51 10.97 8.90", "O 1.52 1.26 8.75", "O 4.01 4.31 8.66", "O 4.34 1.66 9.12", "O 1.29 4.02 8.39", "Ti 2.75 8.17 1.09 held", "Ti 5.50 5.42 1.09 held", "O 1.37 6.94 1.02 held", "O 4.13 9.68 1.00 held", "O 4.11 6.93 1.01 held", "O 1.38 9.69 1.01 held", "Sr 5.50 8.21 2.84 held", "Sr 2.74 5.46 2.84 held", "O 2.76 8.29 2.94 held", "O 5.49 5.52 2.94 held", "Ti 5.48 5.48 4.92", "Ti 2.74 8.21 4.94", "O 4.16 9.59 4.95", "O 1.33 6.95 4.85", "O 1.42 9.69 4.99", "O 4.08 6.85 4.84", "Sr 2.72 5.50 6.82", "Sr 5.48 8.28 6.82", "O -0.02 5.72 6.86", "O 2.80 8.13 6.93", "Ti 2.76 8.44 8.89", "Ti 5.46 5.34 8.76", "O 1.84 6.64 8.97", "O 4.04 9.81 8.69", "O 4.62 7.17 8.99", "O 1.29 9.51 8.70", "O 6.59 -1.44 12.72", "P 6.24 -0.03 12.20", "O 7.63 0.71 12.10", "O 5.54 -0.11 10.84", "C 5.17 0.70 13.47", "C 5.31 0.03 14.84", "C 6.60 0.36 15.60", "C 6.72 -0.47 16.88", "C 7.87 -0.05 17.80", "C 7.99 -0.94 19.04", "C 9.09 -0.51 20.00", "C 9.21 -1.42 21.22", "C 10.30 -0.99 22.20", "C 10.42 -1.90 23.42", "C 11.52 -1.45 24.39", "C 11.65 -2.35 25.62", "H 0.57 8.78 12.18", "H 5.34 1.78 13.52", "H 4.15 0.57 13.07", "H 5.24 -1.07 14.73", "H 4.45 0.34 15.46", "H 6.61 1.44 15.85", "H 7.48 0.18 14.96", "H 6.85 -1.54 16.60", "H 5.77 -0.41 17.44", "H 7.72 1.00 18.12", "H 8.82 -0.08 17.24", "H 8.17 -1.99 18.72", "H 7.02 -0.96 19.57", "H 8.90 0.53 20.34", "H 10.06 -0.49 19.47", "H 9.40 -2.46 20.89", "H 8.24 -1.45 21.75", "H 10.11 0.05 22.53", "H 11.28 -0.97 21.67", "H 10.62 -2.94 23.10", "H 9.46 -1.92 23.96", "H 12.49 -1.43 23.85", "H 11.33 -0.41 24.71", "H 12.45 -2.00 26.29", "H 11.88 -3.39 25.33", "H 10.71 -2.36 26.20", "O 3.53 6.01 11.65", "P 3.83 7.57 11.83", "O 5.31 7.82 11.56", "O 2.90 8.33 10.87", "C 3.44 7.91 13.56", "C 4.47 7.24 14.47", "C 4.26 7.48 15.97", "C 5.42 6.87 16.77", "C 5.37 7.11 18.28", "C 6.56 6.47 19.00", "C 6.57 6.68 20.51", "C 7.76 6.01 21.19", "C 7.79 6.21 22.71", "C 8.97 5.52 23.39", "C 9.00 5.72 24.91", "C 10.17 5.00 25.58", "H 5.15 7.60 9.72", "H 3.40 9.00 13.69", "H 2.41 7.54 13.75", "H 5.48 7.61 14.20", "H 4.49 6.16 14.27", "H 3.30 7.03 16.30", "H 4.19 8.56 16.18", "H 6.37 7.29 16.38", "H 5.47 5.78 16.57", "H 4.42 6.69 18.69", "H 5.34 8.19 18.49", "H 7.50 6.87 18.56", "H 6.57 5.38 18.78", "H 5.63 6.29 20.94", "H 6.59 7.77 20.73", "H 8.70 6.39 20.76", "H 7.75 4.92 20.97", "H 6.85 5.84 23.15", "H 7.82 7.29 22.93", "H 9.92 5.89 22.96", "H 8.94 4.43 23.16", "H 9.05 6.80 25.13", "H 8.05 5.36 25.34", "H 10.19 5.18 26.67", "H 11.14 5.35 25.17", "H 10.12 3.91 25.42", "O 5.27 2.68 11.37", "P 6.36 3.73 11.40", "O 7.69 3.17 10.77", "O 5.88 5.04 10.68", "C 6.73 4.28 13.09", "C 7.86 3.56 13.82", "C 7.98 4.02 15.28", "C 9.14 3.35 16.02", "C 9.16 3.63 17.52", "C 10.34 2.96 18.23", "C 10.35 3.16 19.75", "C 11.54 2.49 20.44", "C 11.55 2.68 21.95", "C 12.74 2.00 22.64", "C 12.76 2.18 24.16", "C 13.94 1.48 24.82", "H 4.74 2.08 9.97", "H 6.95 5.36 13.02", "H 5.78 4.18 13.65", "H 8.81 3.74 13.28", "H 7.71 2.47 13.81", "H 7.03 3.80 15.81", "H 8.09 5.12 15.32", "H 10.10 3.67 15.57", "H 9.08 2.26 15.86", "H 8.21 3.27 17.97", "H 9.19 4.72 17.71", "H 11.29 3.34 17.80", "H 10.33 1.87 18.01", "H 9.41 2.77 20.17", "H 10.35 4.25 19.98", "H 12.48 2.89 20.01", "H 11.53 1.41 20.20", "H 10.61 2.28 22.38", "H 11.56 3.76 22.19", "H 13.68 2.39 22.21", "H 12.73 0.91 22.40", "H 12.78 3.26 24.39", "H 11.81 1.80 24.58", "H 13.94 1.63 25.92", "H 14.90 1.86 24.43", "H 13.91 0.39 24.64", "H 2.18 12.56 11.56", "H 2.14 6.22 9.81", "H 4.35 5.52 11.33"]}, "run_times": ["rev-vdW-DF2 relaxation of a molecule in VASP, with the learned potential PET-MAD-S choosing the steps, 4 runs (43 atoms): 391 to 605 s each on 32 vCPUs (AMD EPYC, Intel Xeon).", "single points of a molecule in VASP, in rev-vdW-DF2, optB88-vdW, BEEF-vdW (43 atoms): 412 s on 32 vCPUs (AMD EPYC).", "single points of a molecule in VASP, in r²SCAN+rVV10 (43 atoms): 683 s on 32 vCPUs (AMD EPYC).", "search over packings with the learned potential PET-MAD-S and D3, 20 runs (91 to 181 atoms): 959 to 4,608 s each on 32 vCPUs (AMD EPYC, Intel Xeon).", "rev-vdW-DF2 relaxation in VASP, with the learned potential PET-MAD-S choosing the steps, 13 runs (52 to 181 atoms): 376 to 4,535 s each on 32 vCPUs (AMD EPYC, Intel Xeon).", "single points in VASP, in rev-vdW-DF2, optB88-vdW, BEEF-vdW, 5 runs (52 to 181 atoms): 441 to 2,289 s each on 32 vCPUs (AMD EPYC, Intel Xeon).", "single points in VASP, in r²SCAN+rVV10, 6 runs (26 to 181 atoms): 581 to 5,485 s each on 32 vCPUs (AMD EPYC, Intel Xeon).", "single points in VASP, in rev-vdW-DF2, with spin, 3 runs (69 to 181 atoms): 256 to 1,829 s each on 32 vCPUs (AMD EPYC).", "search over packings with the learned potential PET-MAD-S and D3, 10 runs (39 to 69 atoms): 264 to 670 s each on 16 vCPUs (AMD EPYC).", "rev-vdW-DF2 relaxation in VASP, with the learned potential PET-MAD-S choosing the steps, 2 runs (26 atoms): 513 to 878 s each on 16 vCPUs (AMD EPYC).", "single points in VASP, in rev-vdW-DF2, optB88-vdW, BEEF-vdW (26 atoms): 488 s on 16 vCPUs (Intel Xeon)."]}